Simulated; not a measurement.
{"formula": "Ra2ScO3Cl", "space_group": "P4/nmm", "property": "effective masses", "method": {"name": "r²SCAN without spin–orbit coupling or phonons, as the bare bands' conductivity masses, averaged over each edge's carriers at 300 K", "program": "The DFT code and BoltzTraP2 26.3.1", "known_error": "In our tests against HSE06 with spin–orbit coupling, r²SCAN's mean masses were 8% off for the electrons of 12 semiconductors and 13% off for the holes of nine, which were mostly too light."}, "notes": ["A carrier's mass is the harmonic mean over directions.", "The distance to the next band is the least at one k-point, among the states within 0.1 eV of the edge.", "Values are capped at 50 mₑ. A heavier mass is only rough, and the interpolation's noise can make it far too light.", "The remaining notes are on the crystal's structure and ground state.", "Nearly all the compounds of Ra from which the hull is built are copies of like elements' compounds, so a missing competing phase is likelier than usual.", "The gap in r²SCAN is typically 20 to 30% too narrow, by our tests."], "structure": {"origin_choice": 2, "cell": {"a": 4.265, "c": 15.391}, "sites": [["Ra", "2c", 0.25, 0.25, 0.0963], ["Ra", "2c", 0.25, 0.25, 0.3494], ["Sc", "2c", 0.25, 0.25, 0.7883], ["O", "2c", 0.25, 0.25, 0.9154], ["O", "4f", 0.75, 0.25, 0.2317], ["Cl", "2c", 0.25, 0.25, 0.5764]], "relaxed_in": "r²SCAN", "starting_structure": "a guess, made by putting other elements into another crystal's structure, with its cell estimated from like compounds, by learned potentials and a fit to DFT's volumes"}, "values": {"electron_mass_mₑ": 0.69, "electron_masses_by_direction_mₑ": {"in the ab plane": 0.54, "along c": 1.6}, "electron_density_of_states_mass_mₑ": 0.68, "effective_density_of_conduction_states_at_300_K_per_cm3": 1.4e+19, "conduction_bottom_at": "Γ", "distance_to_the_next_conduction_band_eV": 0.32, "hole_mass_mₑ": 2.9, "hole_masses_by_direction_mₑ": {"in the ab plane": 1.9, "along c": "over 50"}, "hole_density_of_states_mass_mₑ": 4.8, "effective_density_of_valence_states_at_300_K_per_cm3": 2.6e+20, "valence_top_at": "A", "distance_to_the_next_valence_band_eV": 0.0}, "ground_state": {"method": "r²SCAN", "program": "dft", "energy_above_hull_meV_per_atom": 0, "magnetic_order": "none"}, "notes_on_the_results": {"notes": ["Holes, whose edge lies at A: 1.91 mₑ in the ab plane and over 7200 along c, with a harmonic mean of 2.86. Their density-of-states mass, with all bands and valleys, is 4.80 mₑ. Two bands meet at the edge, to within 5 meV."]}, "run_times": {"this_property": ["r²SCAN single point with band energies, 2 runs (14 atoms, 32 k-points): 12 s (bands at 1 k-point) and 28 s (bands at 30 k-points) on 4 vCPUs (Intel Xeon).", "r²SCAN single point with band energies, 4 runs (14 atoms, 32 k-points): from 12 s (bands at 118 k-points) to 31 s (bands at 320 k-points) on 16 vCPUs, summing to 71 s.", "BoltzTraP2, band interpolation and Boltzmann transport (14 atoms, 8 bands, 194 irreducible k-points): 4 s on 4 vCPUs (AMD EPYC).", "Together these used 22 vCPU-minutes."]}}